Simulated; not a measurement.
{"series": "Adsorption of the methylaluminium chlorides on chlorinated rutile TiO₂(110), with 2.6 terminal Cl and 2.6 bridging Cl per nm², beyond DFT", "what_changes": "the number of Cl", "about": "These values are gathered from the members' own records, and the series may have further members that aren't given here. A pair of members is compared in the methods that have both. The methods disagree on it if two put it in opposite orders, each by more than any stated margin, and it's otherwise too close to tell if one is within that margin. Signs are counted likewise. A percentage is null where the mean size is within the margin. Agreement between methods doesn't show that they're right.", "quantities": [{"quantity": "adsorption energy, in eV", "methods_and_checks": ["Plane-wave PAW DFT, with one adsorbate in a periodic slab's cell. A learned potential proposed the poses, r²SCAN+rVV10 relaxed the best, and the other functionals took its lowest structure, which they relaxed again on metals and left as it was elsewhere, so another form may be lower in them. Each value is for the lowest structure found in which the adsorbate stays whole, counted from the clean slab and the free adsorbate, and is negative for binding. A member that reacted in every start, or in effect in its lowest structure, is missing. Reactions weren't searched for and no barrier was calculated, so a member with no remark on a lower product may be only metastable too. Members can also differ in their cell, as each one's coverage shows, and unlike surfaces in their slab's thickness and in how fully they're ended. The methods beyond DFT are single points on r²SCAN+rVV10's structures. The RPA takes the whole slab and PBEsol's orbitals, and rSE adds renormalised single excitations. A CCSD(T)-corrected value is RPA+rSE's on the slab, or failing that r²SCAN+rVV10's, plus CCSD(T)'s difference from it on a capped cluster."], "members": [{"member": "AlMe3", "note": "0.9 per nm²; C bonded to the surface's Ti at 2.16 Å; counted from the monomer, though its vapour can be largely dimers; the search also met a lower product of a reaction, at -3.41 eV in r²SCAN+rVV10; that product may have a partly filled band, so its energy may depend more than usual on the coverage; in r²SCAN+rVV10 its class is unchecked against measurements; its own record has a doubt; in RPA+rSE its class is unchecked against measurements", "RPA+rSE": -1.05, "RPA": -0.98, "r²SCAN+rVV10": -1.18, "rev-vdW-DF2": -0.93, "RPBE-D3": -0.99, "HSE06-D3": -1.35, "ωB97M-V": -1.29}, {"member": "AlMe2Cl", "note": "0.9 per nm²; Cl bonded to the surface's Ti at 2.48 Å; counted from the monomer, though its vapour can be largely dimers; the search also met a lower product of a reaction, at -3.47 eV in r²SCAN+rVV10; in r²SCAN+rVV10 its class is unchecked against measurements; in RPA+rSE its class is unchecked against measurements", "RPA+rSE": -2.12, "RPA": -1.39, "r²SCAN+rVV10": -1.7, "rev-vdW-DF2": -1.45, "RPBE-D3": -1.32, "HSE06-D3": -1.85, "ωB97M-V": -1.72}, {"member": "AlCl3", "note": "0.9 per nm²; Cl bonded to the surface's Ti at 2.57 Å; counted from the monomer, though its vapour can be largely dimers; in r²SCAN+rVV10 its class is unchecked against measurements; in RPA+rSE its class is unchecked against measurements", "RPA+rSE": -2.16, "RPA": -1.48, "r²SCAN+rVV10": -1.77, "rev-vdW-DF2": -1.52, "RPBE-D3": -1.37, "HSE06-D3": -1.96, "ωB97M-V": -1.78}], "agreement": {"margin": 0.05, "all methods": {"on_each_member's_sign": {"agree": 3, "disagree": 0}, "on_each_pair's_order": {"agree": 2, "disagree": 0, "too_close_to_tell": 1}}, "RPA against RPA+rSE": {"on_each_member's_sign": {"agree": 3, "disagree": 0}, "on_each_pair's_order": {"agree": 2, "disagree": 0, "too_close_to_tell": 1}, "mean_difference": 0.493, "mean_absolute_difference_as_percent_of_the_mean_size": 27.8, "mean_absolute_difference_in_changes_between_members_as_percent_of_their_mean_size": 59.5}, "r²SCAN+rVV10 against RPA+rSE": {"on_each_member's_sign": {"agree": 3, "disagree": 0}, "on_each_pair's_order": {"agree": 2, "disagree": 0, "too_close_to_tell": 1}, "mean_difference": 0.227, "mean_absolute_difference_as_percent_of_the_mean_size": 17.6, "mean_absolute_difference_in_changes_between_members_as_percent_of_their_mean_size": 49.5}, "rev-vdW-DF2 against RPA+rSE": {"on_each_member's_sign": {"agree": 3, "disagree": 0}, "on_each_pair's_order": {"agree": 2, "disagree": 0, "too_close_to_tell": 1}, "mean_difference": 0.477, "mean_absolute_difference_as_percent_of_the_mean_size": 26.8, "mean_absolute_difference_in_changes_between_members_as_percent_of_their_mean_size": 49.5}, "RPBE-D3 against RPA+rSE": {"on_each_member's_sign": {"agree": 3, "disagree": 0}, "on_each_pair's_order": {"agree": 2, "disagree": 0, "too_close_to_tell": 1}, "mean_difference": 0.55, "mean_absolute_difference_as_percent_of_the_mean_size": 31.0, "mean_absolute_difference_in_changes_between_members_as_percent_of_their_mean_size": 66.7}, "HSE06-D3 against RPA+rSE": {"on_each_member's_sign": {"agree": 3, "disagree": 0}, "on_each_pair's_order": {"agree": 2, "disagree": 0, "too_close_to_tell": 1}, "mean_difference": 0.0567, "mean_absolute_difference_as_percent_of_the_mean_size": 14.4, "mean_absolute_difference_in_changes_between_members_as_percent_of_their_mean_size": 51.4}, "ωB97M-V against RPA+rSE": {"on_each_member's_sign": {"agree": 3, "disagree": 0}, "on_each_pair's_order": {"agree": 2, "disagree": 0, "too_close_to_tell": 1}, "mean_difference": 0.18, "mean_absolute_difference_as_percent_of_the_mean_size": 19.1, "mean_absolute_difference_in_changes_between_members_as_percent_of_their_mean_size": 57.7}}}]}